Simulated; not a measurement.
{"material": "a (111) superlattice of perovskite BaTiO₃ and CaTiO₃, with 2 and 2 planes of cations in turn, stress-free", "wanted": "its energy against competing phases", "series": ["a (111) superlattice of perovskite BaTiO₃ and CaTiO₃, stress-free: the number of planes of each changes", "a (111) superlattice of perovskite BaTiO₃ and another oxide, with 2 and 2 planes of cations in turn, stress-free: that oxide changes"], "method": "Plane-wave PAW DFT in VASP 6.6.1 (a patched build, r10), at 0 K and without spin, in a neutral periodic cell, Ba₄Ca₄Ti₈O₂₄. It has a cutoff of 600 eV, mostly the GW potentials, a correction for Pulay stress, and 8 k-points, moved a quarter of a step off Γ. The learned potential PET-MAD searched for distortions from 34 shaken starts, and PBEsol relaxed its lowest minimum. Each functional relaxed the atoms and the lattice itself, and went on downhill wherever a vibration at Γ was unstable, alone or with a strain, whose stiffness was taken from the learned potential. So only distortions with this cell's period were tried. Each other phase has its own search and relaxations, in a cell and on a k-mesh of its own. HSE06's energies are for the r²SCAN+rVV10 structures, as PBEsol's on a fine k-mesh plus the hybrid's change from it on a coarse one.", "definitions": "A formula unit is that of the undoped host, BaTiO₃, with its share of any added or missing atoms. Energies have no zero-point or thermal part, and no surfaces. A cell's framework is the bonds of the cations on Ti's sites, up to 1.3 times each one's mean length. The cell counts as its phase while it keeps most of the ideal framework's bonds, gains few others, and keeps roughly its shape, so it may be tilted, distorted, or rebuilt around a dopant. Coordinations are Hoppe's effective ones. Other compounds of these elements, which weren't tried, may lie lower.", "known_errors": ["These energies have no check against measurements for such oxides.", "No superlattice has a check against measurements.", "In four cases, finer k-meshes moved these energies by up to 1.5 meV per formula unit (6% of that difference), and HSE06's by up to 4 meV (1% of that one).", "The learned potential slightly favours polar forms. Of the first 135 cells that were searched again from another seed, two ended lower, by 1 and 4 meV per formula unit. "], "a_formula_unit_could_split_into": {"perovskite BaTiO₃": 0.5, "perovskite CaTiO₃": 0.5}, "its energy over the compounds into which it could split, in meV per formula unit": {"r²SCAN+rVV10": 177.9, "PBEsol": 155.5, "LDA": 175.5, "HSE06": 163.9, "methods_agree_on_the_sign": "yes"}, "each_phase_in_r²SCAN+rVV10": {"perovskite": {"space_group": "R3", "a_b_c_A": [3.919, 3.918, 3.919], "volume_per_formula_unit_A3": 60.17, "mean_bond_A_and_coordination": {"Ba": [2.788, 11.6], "Ca": [2.578, 8.4], "Ti": [1.949, 5.5]}, "framework's_bonds": {"ideal": 48, "lost": 0, "new": 0}, "largest_shift_from_an_ideal_site_A": 0.33, "HSE06_gap_eV": 3.96}, "perovskite BaTiO₃": {"space_group": "R3m", "a_b_c_A": [4.005, 4.005, 4.007], "volume_per_formula_unit_A3": 64.27, "mean_bond_A_and_coordination": {"Ba": [2.829, 11.9], "Ti": [1.952, 5.1]}, "framework's_bonds": {"ideal": 24, "lost": 0, "new": 0}, "largest_shift_from_an_ideal_site_A": 0.19, "HSE06_gap_eV": 3.87}, "perovskite CaTiO₃": {"space_group": "Pnma", "a_b_c_A": [3.813, 3.813, 3.802], "volume_per_formula_unit_A3": 55.25, "mean_bond_A_and_coordination": {"Ca": [2.462, 7.7], "Ti": [1.953, 6.0]}, "framework's_bonds": {"ideal": 24, "lost": 0, "new": 0}, "largest_shift_from_an_ideal_site_A": 0.44, "HSE06_gap_eV": 3.97}}, "run_times": ["a search with the learned potential PET-MAD, 3 runs (20 to 40 atoms): 81 to 151 s each on 16 vCPUs (AMD EPYC, Intel Xeon).", "PBEsol relaxation in VASP, 2 runs (40 atoms): 279 to 353 s each on 32 vCPUs (AMD EPYC).", "PBEsol forces on displaced atoms in VASP, 7 runs (40 atoms): 1,325 to 2,577 s each on 32 vCPUs (AMD EPYC, Intel Xeon).", "r²SCAN+rVV10 relaxation in VASP (40 atoms): 940 s on 32 vCPUs (AMD EPYC).", "PBEsol permittivity and Born charges by perturbation theory in VASP, 2 runs (40 atoms): 2,266 to 3,492 s each on 32 vCPUs (Intel Xeon).", "r²SCAN+rVV10 forces on displaced atoms in VASP, 6 runs (40 atoms): 690 to 1,268 s each on 32 vCPUs (AMD EPYC, Intel Xeon).", "r²SCAN+rVV10 relaxation under constant forces in VASP, 2 runs (40 atoms): 1,286 to 1,683 s each on 32 vCPUs (AMD EPYC).", "r²SCAN+rVV10 levels on a fine mesh in VASP (40 atoms): 839 s on 32 vCPUs (AMD EPYC).", "PBEsol relaxation under constant forces in VASP, 2 runs (40 atoms): 263 to 288 s each on 32 vCPUs (Intel Xeon).", "PBEsol levels on a fine mesh in VASP, 2 runs (40 atoms): 490 to 625 s each on 32 vCPUs (AMD EPYC).", "LDA relaxation in VASP (40 atoms): 487 s on 32 vCPUs (Intel Xeon).", "LDA forces on displaced atoms in VASP, 3 runs (40 atoms): 509 to 1,459 s each on 32 vCPUs (AMD EPYC, Intel Xeon).", "LDA permittivity and Born charges by perturbation theory in VASP (40 atoms): 1,934 s on 32 vCPUs (AMD EPYC).", "LDA relaxation under constant forces in VASP, 2 runs (40 atoms): 328 to 453 s each on 32 vCPUs (AMD EPYC, Intel Xeon).", "LDA levels on a fine mesh in VASP (40 atoms): 505 s on 32 vCPUs (AMD EPYC).", "HSE06 single point in VASP, 3 runs (20 to 40 atoms): 410 to 1,090 s each on 32 vCPUs (AMD EPYC, Intel Xeon).", "dielectric-dependent hybrid single point in VASP (40 atoms): 901 s on 32 vCPUs (Intel Xeon).", "PBEsol relaxation in VASP, 6 runs (20 atoms): 103 to 265 s each on 16 vCPUs (AMD EPYC, Intel Xeon).", "PBEsol forces on displaced atoms in VASP, 4 runs (20 atoms): 582 to 845 s each on 16 vCPUs (AMD EPYC).", "r²SCAN+rVV10 relaxation in VASP, 2 runs (20 atoms): 628 to 630 s each on 16 vCPUs (AMD EPYC).", "PBEsol permittivity and Born charges by perturbation theory in VASP, 2 runs (20 atoms): 872 to 1,120 s each on 16 vCPUs (AMD EPYC, Intel Xeon).", "r²SCAN+rVV10 forces on displaced atoms in VASP, 5 runs (20 atoms): 498 to 1,066 s each on 16 vCPUs (AMD EPYC, Intel Xeon).", "LDA relaxation in VASP, 2 runs (20 atoms): 141 to 174 s each on 16 vCPUs (AMD EPYC, Intel Xeon).", "LDA forces on displaced atoms in VASP, 3 runs (20 atoms): 151 to 623 s each on 16 vCPUs (AMD EPYC).", "PBEsol levels on a fine mesh in VASP, 2 runs (20 atoms): 107 to 291 s each on 16 vCPUs (AMD EPYC, Intel Xeon)."]}